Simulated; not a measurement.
{"property": "nucleation of a metal on a surface: a small cluster, flat against heaped", "metal": "Sn", "atoms": 5, "substrate": "bare GaAs(110)", "series": ["Sn clusters on bare GaAs(110), by the number of atoms", "Clusters of 5 atoms on bare GaAs(110), by the metal", "Clusters of 5 Sn atoms, by the substrate"], "slab": "The slab was cut from the bulk crystal, with 5 atomic layers and a bare, relaxed back. The lowest 2 are held. Its cell has 60 atoms.", "method": "Plane-wave PAW DFT in our DFT code, with a dipole correction, a 2×2 k-mesh shifted off Γ and 0.03 eV of Gaussian smearing, from which the energies are extrapolated to none. r²SCAN+rVV10 (cutoff 450 eV) chose the structures. PBEsol (420 eV) and rev-vdW-DF2 (420 eV) relaxed those again wherever they give a value, with no wider search. All are on r²SCAN+rVV10's lattice. In our DFT code each final energy had a search for lower electronic states with collinear spins, which doesn't try every magnetic order. There is no spin–orbit, zero-point or thermal term, and no vibrations were calculated. The free atom is in each method's lowest state, which needn't be the real atom's.", "search": "The learned potentials PET-MAD-S v1.6.0 and PET-OMat-S v1.0.0 (with D3) and a third one relaxed 530 random, grown and altered starts, and any that split or came within 4.3 Å of its periodic image was dropped. r²SCAN+rVV10 at 450 eV on a 1×1 k-mesh shifted off Γ began to relax 22 of their low structures, and went on with 8, of which 4 had the full settings. A potential also chose some of the relaxations' steps, but every structure here ends on DFT's own forces (at most 0.06 eV/Å, or 0.08 in the other relaxed methods).", "definitions": "A cluster is heaped if an atom sits on top of others, or stands over 1.2 Å above one and clearly further from the slab, so an upright one counts. Any other is called flat, and can be tilted, puckered or even three-dimensional. Either may be a saddle. One under which a bond of the slab has parted counts apart, as reacted. Reactions, alloying and defects weren't searched for. But for their difference, the energies are of the lower of flat and heaped, and a positive binding is a gain.", "known_errors": "This method missed our own marks against measurements. In r²SCAN+rVV10, dimers' binding on metals had a median error of 47% (0.09 eV; always guessing the measured median gives 34%), too strong in 6 of 14, with the right sign in 10 of 11 changes over 0.1 eV. Lone atoms' binding, nearly all on metals, had a median error of 26% (0.53 eV; always guessing the measured median gives 15%), too strong in 21 of 26, with the right sign in 48 of 62 changes over 0.1 eV. Whether the flat cluster of six is the lower gave the observed wetting in 50 of 59 pairs, and wrongly said 'wets' in 9 and 'does not wet' in 0, while guessing that metals alone are wetted gets 50. No nitride, silica or passivated face was among these. A search of twice the effort from another seed, on 25 random pairs of this sort, ended over 0.1 eV lower for 8 of 129 structures and as much higher for 1 (by at most 1.2 eV, or 11% of that one's binding against free atoms). It found 6 forms that the first hadn't, and missed 3. With a denser mesh (and a metal one layer thicker) or a wider sheet, the binding per atom of 12 clusters of four against free atoms moved by at most 0.09 eV (2%). Heaped less flat moved by at most 0.11 eV (10% of its mean size), but for one case whose new search missed the lowest heap, by 2.0 eV.", "doubts": ["Some of these results are doubtful; see the notes after them."], "note": "Its flat form's atoms differ in height by 1.2 Å, so that form isn't a level layer.", "energies_eV": {"heaped less flat, for the whole cluster (positive if flat is lower)": {"r²SCAN+rVV10": 0.24, "PBEsol": 0.18, "rev-vdW-DF2": 0.25}, "binding per atom, against lone adatoms": {"r²SCAN+rVV10": 0.46, "PBEsol": 0.4, "rev-vdW-DF2": 0.4}, "binding of the last atom, against a lone adatom": {"r²SCAN+rVV10": 0.75, "PBEsol": 0.69, "rev-vdW-DF2": 0.75}, "binding per atom, against free atoms": {"r²SCAN+rVV10": 3.12, "PBEsol": 3.29, "rev-vdW-DF2": 3.08}, "binding against two clusters, of 3 and 2 atoms": {"r²SCAN+rVV10": 1.03, "PBEsol": 0.99, "rev-vdW-DF2": 0.94}}, "agreement_on_the_sign": {"heaped less flat, for the whole cluster (positive if flat is lower)": "all 3 methods agree", "binding per atom, against lone adatoms": "all 3 methods agree"}, "structures_in_r²SCAN+rVV10": {"surface_cell_ang": [[11.98, 0.0], [0.0, 11.3]], "flat": {"shape": "three-dimensional", "raised_atoms": 0, "distances_between_neighbours_ang": [2.82, 2.84, 2.94, 3.67], "each_atom's_nearest_in_the_slab_ang": ["As 2.83, As 2.88, Ga 2.91", "As 2.79, Ga 2.96", "As 2.67", "Ga 2.83", "As 2.75, Ga 2.87, Ga 3.12"], "heights_over_the_clean_slab's_highest_atom_but_H_ang": [1.54, 1.73, 1.61, 2.42, 1.26], "largest_move_of_a_slab_atom_but_H_ang": 1.03, "bader_charge_e": 1.24, "atoms'_Hirshfeld_moments_muB": [0.0, 0.0, 0.0, 0.0, 0.0], "moment_of_the_cell_muB": 0.0, "highest_filled_and_lowest_empty_level_on_the_mesh_from_the_vacuum_eV": [-4.71, -3.74], "binding_within_the_cluster_lifted_off_and_frozen_eV": 7.31, "binding_of_that_frozen_cluster_to_the_slab_eV": 8.3, "distance_to_its_periodic_image_ang": 4.6, "atoms_from_its_middle_ang": ["Sn 1.18 3.64 -0.17", "Sn -4.12 -1.21 0.02", "Sn -1.33 -1.58 -0.10", "Sn 0.95 0.09 0.71", "Sn 3.33 -0.94 -0.45"], "nearest_slab_atoms_ang": ["As -0.68 -3.43 -1.91", "As 3.11 -3.31 -1.84", "As -4.68 -3.21 -1.84", "As 3.07 2.46 -1.91", "Ga 1.25 0.79 -2.02", "Ga 5.06 0.87 -1.85", "As -0.73 2.26 -1.83", "Ga 1.25 6.12 -1.69", "Ga -2.87 0.77 -1.80"]}, "heaped": {"shape": "three-dimensional", "raised_atoms": 1, "distances_between_neighbours_ang": [2.89, 2.95, 2.98, 3.06, 3.65], "each_atom's_nearest_in_the_slab_ang": ["As 2.73, Ga 2.81, As 2.91", "Ga 2.74, As 2.84", "As 3.66", "As 2.74, Ga 2.77, As 2.95", "Ga 2.62, As 2.94"], "heights_over_the_clean_slab's_highest_atom_but_H_ang": [1.31, 1.72, 3.43, 1.26, 1.77], "largest_move_of_a_slab_atom_but_H_ang": 1.12, "bader_charge_e": 1.15, "atoms'_Hirshfeld_moments_muB": [0.0, 0.0, 0.0, 0.0, 0.0], "moment_of_the_cell_muB": 0.0, "highest_filled_and_lowest_empty_level_on_the_mesh_from_the_vacuum_eV": [-4.71, -4.05], "binding_within_the_cluster_lifted_off_and_frozen_eV": 8.85, "binding_of_that_frozen_cluster_to_the_slab_eV": 6.51, "distance_to_its_periodic_image_ang": 5.6, "atoms_from_its_middle_ang": ["Sn 1.66 2.02 -0.59", "Sn 1.21 -3.69 -0.18", "Sn -0.30 0.99 1.53", "Sn -1.99 2.12 -0.64", "Sn -0.59 -1.43 -0.12"], "nearest_slab_atoms_ang": ["Ga -2.30 -1.28 -2.10", "As -0.18 0.69 -2.11", "Ga 1.97 -1.73 -1.93", "Ga -2.21 4.45 -2.13", "Ga 1.94 4.33 -2.17", "As -0.05 -5.49 -1.98", "As 3.53 0.23 -1.93", "As -4.02 0.44 -1.98"]}}, "lone_adatom": {"binding_against_the_free_atom_eV": {"r²SCAN+rVV10": 2.66, "PBEsol": 2.89, "rev-vdW-DF2": 2.68}, "in_r²SCAN+rVV10": {"each_atom's_nearest_in_the_slab_ang": ["Ga 2.80, Ga 2.81, As 2.95, As 3.07"], "heights_over_the_clean_slab's_highest_atom_but_H_ang": [0.98], "largest_move_of_a_slab_atom_but_H_ang": 0.4, "bader_charge_e": 0.38, "atoms'_Hirshfeld_moments_muB": [0.0], "moment_of_the_cell_muB": 0.0, "highest_filled_and_lowest_empty_level_on_the_mesh_from_the_vacuum_eV": [-5.09, -3.91]}}, "free_atom's_unpaired_electrons": {"r²SCAN+rVV10": 2.0, "PBEsol": 2.0, "rev-vdW-DF2": 2.0, "HSE06+D3(BJ)": 2.0, "r²SCAN+rVV10 in VASP": 2.0}, "clean_slab_in_r²SCAN+rVV10": {"band_edges_from_the_vacuum_on_a_2x2_mesh_through_Gamma_eV": [-5.17, -4.16]}, "other_runs": "Those of the lone adatom, the clean slab and the other references are in this pair's record of two atoms, and each smaller cluster's in its own.", "notes_on_the_results": {"doubts": ["The program questioned the state or energy of the free atom in PBEsol (fractionally_occupied_shell) and the free atom in rev-vdW-DF2 (fractionally_occupied_shell)."]}, "run_times": ["relaxations with a learned potential, and not DFT, 5 runs (65 atoms): 1 to 21 s each on one shared H100.", "search for a cluster's structures on the learned potential PET-MAD-S v1.6.0 (65 atoms): 196 s on 8 vCPUs (Intel Xeon).", "search for a cluster's structures on the learned potential PET-OMat-S v1.0.0 (65 atoms): 247 s on 8 vCPUs (Intel Xeon).", "r²SCAN+rVV10 points of a first look at a cluster, in our DFT code, 7 runs (65 atoms): 117 to 354 s each on 8 vCPUs (AMD EPYC, AMD EPYC 9755, Intel Xeon).", "r²SCAN+rVV10 points of a first look at a cluster (first steps chosen on PET-MAD-S v1.6.0, corrected to them), in our DFT code, 9 runs (65 atoms): 159 to 292 s each on 8 vCPUs (AMD EPYC, AMD EPYC 9755, Intel Xeon).", "r²SCAN+rVV10 points of a first look at a cluster (first steps chosen on PET-OMat-S v1.0.0, corrected to them), in our DFT code, 6 runs (65 atoms): 121 to 189 s each on 8 vCPUs (AMD EPYC, AMD EPYC 9755, Intel Xeon).", "r²SCAN+rVV10 points that relax a cluster (first steps chosen on PET-OMat-S v1.0.0, corrected to them), in our DFT code, 3 runs (65 atoms): 48 to 210 s each on 8 vCPUs (AMD EPYC 9755).", "r²SCAN+rVV10 points that relax a cluster, in our DFT code (65 atoms): 31 s on 8 vCPUs (AMD EPYC 9755).", "r²SCAN+rVV10 points that relax a cluster, with the search for lower states (first steps chosen on PET-OMat-S v1.0.0, corrected to them), in our DFT code (65 atoms): 208 s on 16 vCPUs (AMD EPYC).", "r²SCAN+rVV10 points that relax a cluster, with the search for lower states, in our DFT code, 3 runs (65 atoms): 205 to 639 s each on 16 vCPUs (AMD EPYC, Intel Xeon).", "PBEsol points that relax a cluster, with the search for lower states (first steps chosen on PET-OMat-S v1.0.0, corrected to them), in our DFT code (65 atoms): 123 s on 16 vCPUs (AMD EPYC).", "rev-vdW-DF2 points that relax a cluster, with the search for lower states (first steps chosen on PET-OMat-S v1.0.0, corrected to them), in our DFT code (65 atoms): 354 s on 16 vCPUs (Intel Xeon).", "r²SCAN+rVV10 single points of a cluster lifted off its slab, with the search for lower states, in our DFT code, 2 runs (5 atoms): 180 to 303 s each on 8 vCPUs (Intel Xeon).", "PBEsol points that relax a cluster, with the search for lower states, in our DFT code (65 atoms): 133 s on 16 vCPUs (AMD EPYC).", "rev-vdW-DF2 points that relax a cluster, with the search for lower states, in our DFT code (65 atoms): 154 s on 16 vCPUs (AMD EPYC)."]}